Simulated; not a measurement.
{"series": "Local modes of N_P–v_P(+3) across hosts", "what_changes": "the host", "about": "These values are gathered from the members' own records, and the series may have further members that aren't given here. A pair of members is compared in the methods that have both. The methods disagree on it if two put it in opposite orders, each by more than any stated margin, and it's otherwise too close to tell if one is within that margin. Signs are counted likewise. A percentage is null where the mean size is within the margin. Agreement between methods doesn't show that they're right.", "quantities": [{"quantity": "the harmonic wavenumber of the highest local vibrational mode of the defect's light atoms and their neighbours, in cm⁻¹", "methods_and_checks": ["Plane-wave PAW DFT in VASP, by finite displacements, in cells of 64 to 224 sites. Each method relaxes the defect itself, on one fixed lattice. A mode counts as local only outside the host's phonon bands, so a defect with none may still vibrate faster than one whose mode lies in a gap between them. Another method's value is for the mode that is highest in r²SCAN, though it may not be that method's own highest. It's r²SCAN's value times their ratio, which may be from a smaller cell or fewer k-points. A small v is a vacancy. For modes of heavier atoms, r²SCAN passed a check against 45 measured lines in semiconductors, with none in an oxide. It found no mode for one. Its harmonic values of the rest were 2.0% off on average and 9% at worst, and its changes between defects in one host were 8% off, with the right sign in 269 of the 270 that were over 3%. HSE06 was about 2% off, and PBEsol and RPBE 3 to 4% too low."], "members": [{"member": "zinc-blende GaP", "note": "In r²SCAN it lies 42% above the host's phonon bands. The light atom with the largest share is N (91%), which is nearest to Ga at 1.95 Å and Ga at 2.07 Å.", "r²SCAN": 564.0, "HSE06": 573.0, "PBEsol": 544.0, "RPBE": 548.0}, {"member": "zinc-blende InP", "note": "In r²SCAN it lies 47% above the host's phonon bands. The light atom with the largest share is N (94%), which is nearest to In at 2.16 Å and In at 2.26 Å.", "r²SCAN": 502.0, "HSE06": 511.0, "PBEsol": 487.0, "RPBE": 487.0}], "agreement": {"margin": 10.0, "all methods": {"on_each_member's_sign": {"agree": 2, "disagree": 0}, "on_each_pair's_order": {"agree": 1, "disagree": 0}}, "HSE06 against r²SCAN": {"on_each_member's_sign": {"agree": 2, "disagree": 0}, "on_each_pair's_order": {"agree": 1, "disagree": 0}, "mean_difference": 9.0, "mean_absolute_difference_as_percent_of_the_mean_size": 1.7, "mean_absolute_difference_in_changes_between_members_as_percent_of_their_mean_size": 0.0}, "PBEsol against r²SCAN": {"on_each_member's_sign": {"agree": 2, "disagree": 0}, "on_each_pair's_order": {"agree": 1, "disagree": 0}, "mean_difference": -17.5, "mean_absolute_difference_as_percent_of_the_mean_size": 3.3, "mean_absolute_difference_in_changes_between_members_as_percent_of_their_mean_size": 8.1}, "RPBE against r²SCAN": {"on_each_member's_sign": {"agree": 2, "disagree": 0}, "on_each_pair's_order": {"agree": 1, "disagree": 0}, "mean_difference": -15.5, "mean_absolute_difference_as_percent_of_the_mean_size": 2.9, "mean_absolute_difference_in_changes_between_members_as_percent_of_their_mean_size": 1.6}}}]}